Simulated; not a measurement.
{"property": "nucleation of a metal on a surface: a small cluster, flat against heaped", "metal": "Ru", "atoms": 3, "substrate": "monolayer 1T-SnS₂", "series": ["Ru clusters on monolayer 1T-SnS₂, by the number of atoms", "Clusters of 3 atoms on monolayer 1T-SnS₂, by the metal", "Clusters of 3 Ru atoms, by the substrate"], "slab": "It's one free-standing layer. Its cell has 48 atoms.", "method": "Plane-wave PAW DFT, with a dipole correction, a 2×2 k-mesh and 0.03 eV of Gaussian smearing, from which the energies are extrapolated to none. r²SCAN+rVV10 (cutoff 450 eV) chose the structures. PBEsol (420 eV) and rev-vdW-DF2 (420 eV) relaxed those again wherever they give a value, with no wider search. Each of these has its own lattice constant. In the DFT code each final energy had a search for lower electronic states with collinear spins, which doesn't try every magnetic order. There is no spin–orbit, zero-point or thermal term, and no vibrations were calculated. The free atom is in each method's lowest state, which needn't be the real atom's.", "search": "The learned potentials PET-MAD-S v1.6.0 and PET-OMat-S v1.0.0 (with D3) and a third one relaxed 410 random, grown and altered starts, and any that split or came within 4.3 Å of its periodic image was dropped. r²SCAN+rVV10 at 450 eV on a 1×1 k-mesh shifted off Γ began to relax 20 of their low structures, and went on with 7, of which 3 had the full settings. A potential also chose some of the relaxations' steps, but every structure here ends on DFT's own forces (at most 0.06 eV/Å, or 0.08 in the other relaxed methods).", "definitions": "A cluster is heaped if an atom sits on top of others, or stands over 1.2 Å above one and clearly further from the slab, so an upright one counts. Any other is called flat, and can be tilted, puckered or even three-dimensional. Either may be a saddle. One under which a bond of the slab has parted counts apart, as reacted. Reactions, alloying and defects weren't searched for. But for their difference, the energies are of the lower of flat and heaped, and a positive binding is a gain.", "known_errors": "This method missed our own marks against measurements. In r²SCAN+rVV10, dimers' binding on metals had a median error of 47% (0.09 eV; always guessing the measured median gives 34%), too strong in 6 of 14, with the right sign in 10 of 11 changes over 0.1 eV. Lone atoms' binding, nearly all on metals, had a median error of 26% (0.53 eV; always guessing the measured median gives 15%), too strong in 21 of 26, with the right sign in 48 of 62 changes over 0.1 eV. Whether the flat cluster of six is the lower gave the observed wetting in 50 of 59 pairs, and wrongly said 'wets' in 9 and 'does not wet' in 0, while guessing that metals alone are wetted gets 50. No nitride, silica or passivated face was among these. A search of twice the effort from another seed, on 25 random pairs of this sort, ended over 0.1 eV lower for 8 of 129 structures and as much higher for 1 (by at most 1.2 eV, or 11% of that one's binding against free atoms). It found 6 forms that the first hadn't, and missed 3. With a denser mesh (and a metal one layer thicker) or a wider sheet, the binding per atom of 12 clusters of four against free atoms moved by at most 0.09 eV (2%). Heaped less flat moved by at most 0.11 eV (10% of its mean size), but for one case whose new search missed the lowest heap, by 2.0 eV.", "doubts": ["Some of these results are doubtful; see the notes after them."], "note": "Its flat form's atoms differ in height by 1.4 Å, so that form isn't a level layer.", "changes_of_form": ["The methods' values for the flat cluster are of unlike magnetic states, whose atoms' moments sum to 3.3 μB in r²SCAN+rVV10, 0.0 μB in PBEsol and 0.0 μB in rev-vdW-DF2."], "structures_in_r²SCAN+rVV10": {"surface_cell_ang": [[14.62, 0.0], [7.31, 12.66]], "flat": {"shape": "planar", "raised_atoms": 0, "distances_between_neighbours_ang": [2.41, 2.64], "each_atom's_nearest_in_the_slab_ang": ["S 2.35, S 2.59", "S 2.17, S 2.32", "S 2.17, S 2.29, S 2.31"], "heights_over_the_clean_slab's_highest_atom_but_H_ang": [1.54, 1.16, 0.19], "largest_move_of_a_slab_atom_but_H_ang": 0.83, "bader_charge_e": 0.98, "atoms'_Hirshfeld_moments_muB": [2.1, 1.2, 0.0], "moment_of_the_cell_muB": 4.0, "highest_filled_and_lowest_empty_level_on_the_mesh_from_the_vacuum_eV": [-4.97, -4.69], "binding_within_the_cluster_lifted_off_and_frozen_eV": 4.63, "binding_of_that_frozen_cluster_to_the_slab_eV": 8.11, "distance_to_its_periodic_image_ang": 11.6, "atoms_from_its_middle_ang": ["Ru -0.53 0.81 0.58", "Ru 1.84 0.52 0.20", "Ru -1.30 -1.33 -0.77"], "nearest_slab_atoms_ang": ["S 0.66 -0.56 -1.28", "S -1.39 -3.62 -0.86", "S -3.45 -0.48 -0.72", "S 2.14 2.43 -1.08", "S -1.32 2.41 -0.95", "Sn -1.49 -1.59 -3.26", "S 3.88 -0.45 -1.01"]}, "heaped": {"shape": "planar", "raised_atoms": 1, "distances_between_neighbours_ang": [2.34, 2.35], "each_atom's_nearest_in_the_slab_ang": ["S 2.55", "S 2.23, S 2.31, S 2.31", "S 2.17, S 2.41, S 2.41"], "heights_over_the_clean_slab's_highest_atom_but_H_ang": [2.19, 0.41, 1.21], "largest_move_of_a_slab_atom_but_H_ang": 0.72, "bader_charge_e": 0.85, "atoms'_Hirshfeld_moments_muB": [1.7, -0.4, 0.8], "moment_of_the_cell_muB": 2.0, "highest_filled_and_lowest_empty_level_on_the_mesh_from_the_vacuum_eV": [-4.8, -4.66], "binding_within_the_cluster_lifted_off_and_frozen_eV": 5.28, "binding_of_that_frozen_cluster_to_the_slab_eV": 6.78, "distance_to_its_periodic_image_ang": 11.6, "atoms_from_its_middle_ang": ["Ru 0.17 -0.10 0.92", "Ru 1.51 -0.86 -0.86", "Ru -1.67 0.96 -0.06"], "nearest_slab_atoms_ang": ["S -0.32 0.19 -1.57", "S 3.59 0.09 -1.12", "S 1.71 -3.15 -1.13", "S -1.85 3.01 -1.31", "S -3.54 0.10 -1.32", "Sn 1.76 -1.02 -3.45"]}, "reacted": {"shape": "planar", "distances_between_neighbours_ang": [2.59, 2.59, 2.59], "each_atom's_nearest_in_the_slab_ang": ["S 2.28, S 2.28, Sn 2.47, S 2.56", "S 2.28, S 2.28, Sn 2.47, S 2.56", "S 2.28, S 2.28, Sn 2.47, S 2.56"], "heights_over_the_clean_slab's_highest_atom_but_H_ang": [0.08, 0.07, 0.08], "slab_bonds_parted": {"S–Sn": 6}, "largest_move_of_a_slab_atom_but_H_ang": 0.93, "bader_charge_e": 0.76, "atoms'_Hirshfeld_moments_muB": [0.0, 0.0, 0.0], "moment_of_the_cell_muB": 0.0, "highest_filled_and_lowest_empty_level_on_the_mesh_from_the_vacuum_eV": [-5.58, -5.22], "distance_to_its_periodic_image_ang": 12.0, "atoms_from_its_middle_ang": ["Ru 0.00 -1.50 0.00", "Ru 1.30 0.75 -0.01", "Ru -1.30 0.75 0.00"], "nearest_slab_atoms_ang": ["S 0.00 2.59 0.31", "S 2.25 -1.30 0.32", "S -2.24 -1.30 0.33", "Sn 1.78 1.03 -2.41", "Sn -1.78 1.03 -2.40", "Sn 0.00 -2.05 -2.40", "S 0.00 -4.05 0.03", "S -3.51 2.03 0.02", "S 3.51 2.03 0.01"]}}, "lone_adatom": {"binding_against_the_free_atom_eV": {"r²SCAN+rVV10": 4.8, "PBEsol": 6.16, "rev-vdW-DF2": 5.66}, "in_r²SCAN+rVV10": {"each_atom's_nearest_in_the_slab_ang": ["S 2.22, S 2.25, S 2.25, Sn 2.47"], "heights_over_the_clean_slab's_highest_atom_but_H_ang": [0.15], "largest_move_of_a_slab_atom_but_H_ang": 0.85, "bader_charge_e": 0.35, "atoms'_Hirshfeld_moments_muB": [0.0], "moment_of_the_cell_muB": 0.0, "highest_filled_and_lowest_empty_level_on_the_mesh_from_the_vacuum_eV": [-5.67, -5.18]}}, "free_atom's_unpaired_electrons": {"r²SCAN+rVV10": 4.0, "PBEsol": 4.0, "rev-vdW-DF2": 4.0, "HSE06+D3(BJ)": 4.0}, "bulk_metal_cohesive_energy_eV": {"r²SCAN+rVV10": 6.67, "PBEsol": 7.77, "rev-vdW-DF2": 7.16}, "clean_slab_in_r²SCAN+rVV10": {"band_edges_from_the_vacuum_on_a_3x3_mesh_through_Gamma_eV": [-7.12, -5.16]}, "other_runs": "Those of the lone adatom, the clean slab and the other references are in this pair's record of two atoms, and each smaller cluster's in its own.", "notes_on_the_results": {"doubts": ["With 2 Ru, a flat structure that was about 3.6 eV lower on the rough settings didn't keep that form as it was relaxed further. So the flat one that is left lies high, and the energies that would rest on it are left out.", "With 3 Ru, a heaped structure that was about 1.5 eV lower on the rough settings didn't keep that form as it was relaxed further. So the heaped one that is left lies high, and the energies that would rest on it are left out.", "With 2 and 3 Ru a reacted structure lies lower in r²SCAN+rVV10, so the intact ones that the energies use are only metastable."]}, "run_times": ["relaxations with a learned potential, and not DFT, 4 runs (51 atoms): 1 to 15 s each on one shared H100.", "search for a cluster's structures on the learned potential PET-MAD-S v1.6.0 (51 atoms): 223 s on 8 vCPUs (Intel Xeon).", "search for a cluster's structures on the learned potential PET-OMat-S v1.0.0 (51 atoms): 187 s on 8 vCPUs (Intel Xeon).", "r²SCAN+rVV10 points of a first look at a cluster, in the DFT code, 8 runs (51 atoms): 241 to 933 s each on 8 vCPUs (AMD EPYC, AMD EPYC 9755, Intel Xeon).", "r²SCAN+rVV10 points of a first look at a cluster (first steps chosen on PET-MAD-S v1.6.0, corrected to them), in the DFT code, 7 runs (51 atoms): 173 to 1,273 s each on 8 vCPUs (AMD EPYC, Intel Xeon).", "r²SCAN+rVV10 points of a first look at a cluster (first steps chosen on PET-OMat-S v1.0.0, corrected to them), in the DFT code, 5 runs (51 atoms): 199 to 733 s each on 8 vCPUs (AMD EPYC, Intel Xeon).", "r²SCAN+rVV10 points that relax a cluster, in the DFT code (51 atoms): 262 s on 8 vCPUs (Intel Xeon).", "r²SCAN+rVV10 points that relax a cluster (first steps chosen on PET-MAD-S v1.6.0, corrected to them), in the DFT code, 4 runs (51 atoms): 160 to 935 s each on 8 vCPUs (AMD EPYC, Intel Xeon).", "r²SCAN+rVV10 points that relax a cluster (first steps chosen on PET-OMat-S v1.0.0, corrected to them), in the DFT code, 2 runs (51 atoms): 71 to 103 s each on 8 vCPUs (AMD EPYC, Intel Xeon).", "r²SCAN+rVV10 points that relax a cluster, with the search for lower states, in the DFT code (51 atoms): 763 s on 16 vCPUs (AMD EPYC 9755).", "r²SCAN+rVV10 points that relax a cluster, with the search for lower states (first steps chosen on PET-MAD-S v1.6.0, corrected to them), in the DFT code (51 atoms): 716 s on 16 vCPUs (Intel Xeon).", "r²SCAN+rVV10 points that relax a cluster, with the search for lower states (first steps chosen on PET-OMat-S v1.0.0, corrected to them), in the DFT code (51 atoms): 257 s on 16 vCPUs (AMD EPYC).", "PBEsol points that relax a cluster, with the search for lower states, in the DFT code (51 atoms): 526 s on 16 vCPUs (AMD EPYC).", "rev-vdW-DF2 points that relax a cluster, with the search for lower states, in the DFT code (51 atoms): 1,197 s on 16 vCPUs (AMD EPYC 9755).", "r²SCAN+rVV10 single points of a cluster lifted off its slab, with the search for lower states, in the DFT code, 2 runs (3 atoms): 459 to 572 s each on 8 vCPUs (AMD EPYC, Intel Xeon).", "PBEsol points that relax a cluster, with the search for lower states (first steps chosen on PET-MAD-S v1.6.0, corrected to them), in the DFT code (51 atoms): 312 s on 16 vCPUs (AMD EPYC).", "rev-vdW-DF2 points that relax a cluster, with the search for lower states (first steps chosen on PET-MAD-S v1.6.0, corrected to them), in the DFT code (51 atoms): 555 s on 16 vCPUs (Intel Xeon)."]}